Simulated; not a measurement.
{"formula": "Na8VAs4", "space_group": "Fd-3m", "property": "orbital make-up of the electronic states", "method": {"name": "r²SCAN, with Löwdin's projections of the states", "program": "our DFT code", "known_error": "In our tests on 61 crystals, our DFT code and VASP agreed within 0.05 eV on a centre and 1 point on a share nine times in ten, but another choice of orbitals often changes a share by 10 to 60% of itself, and typically moves a centre by 0.1 eV, or by 0.3 for an early metal's d and 0.7 for a metal's p."}, "notes": ["Our DFT code projects the states on free atoms' orbitals, made orthogonal by Löwdin's method, and our own script averages over energy, so counts and shares are approximate.", "A shell's centre is the mean energy of the middle 80% of its filled states, over all its element's atoms, and its marks are the means around their 10% and 90% points. Its count includes its share of the bonds, so a formally empty shell has one too.", "Energies are from the Fermi level, and states are counted down to −17 eV. A shell may have gaps between its marks, so its centre is a mean and needn't be a level. Weight in a distant band can pull a mark far out, and the centre too.", "Densities of states are of both spins, and are converged to about 5%, except beside narrow peaks and in dips. Those at the Fermi level are averaged over about 0.1 eV, so beside a steep edge they take in its tail.", "The rest of the states lies in shells that aren't named, such as most elements' outer s, or in no orbital, as between the atoms. Most metals' empty p shells aren't projected on, so their neighbours' counts and shares take in part of that weight.", "The remaining notes are on the crystal's structure and ground state.", "r²SCAN can give a metal moments that are too large, or that the real one lacks, and can choose the wrong order."], "caution": "The crystal's structure or ground state is in some doubt; see the notes after the results.", "structure": {"origin_choice": 2, "cell": {"a": 13.655}, "sites": [["Na", "16c", 0, 0, 0], ["Na", "48f", 0.404, 0.125, 0.125], ["V", "8a", 0.125, 0.125, 0.125], ["As", "32e", 0.2287, 0.2287, 0.2287]], "relaxed_in": "r²SCAN", "starting_structure": "a guess, made by putting other elements into another crystal's structure, and relaxing or resizing it with learned potentials"}, "values": {"filled_shells": {"V 3d": {"electrons_per_atom": 3.8, "centre_eV": -1.99, "lower_mark_eV": -3.7, "upper_mark_eV": -0.3}, "As 4s": {"electrons_per_atom": 1.7, "centre_eV": -10.23, "lower_mark_eV": -10.7, "upper_mark_eV": -9.6}, "As 4p": {"electrons_per_atom": 4.5, "centre_eV": -2.11, "lower_mark_eV": -3.2, "upper_mark_eV": -1.1}}, "states_at_the_fermi_level_per_eV_per_atom": 0.17, "mean_states_per_eV_per_atom_in_ranges_from_the_fermi_level": {"−1.5 to 0 eV": 0.36, "−0.3 to 0 eV": 0.23, "0 to 0.3 eV": 0.16, "0 to 1.5 eV": 0.31}, "shares_at_the_fermi_level_percent": {"V 3d": 57, "As 4p": 28, "As 4s": 2, "the rest": 12}, "states_at_the_fermi_level_per_eV_per_atom_of_its_element": {"V 3d": 1.24, "As 4s": 0.012, "As 4p": 0.15}}, "ground_state": {"method": "r²SCAN", "program": "our DFT code", "energy_above_hull_meV_per_atom": 0, "magnetic_order": "ferromagnetic"}, "notes_on_the_results": {"notes": ["Within 1.5 eV of the Fermi level the density of states, per eV and atom and averaged over about 0.1 eV, is highest (0.91) at −1.10 eV. It stays above half of that from −1.48 to −0.98 eV. Unaveraged, it is under 0.002, as in a gap or a very light band, from about −0.72 to −0.37 eV.", "The remaining notes are on the crystal's structure and ground state.", "The ground state's bands, in r²SCAN, touch or overlap only slightly, and that functional can close a real gap."]}, "run_times": {"this_property": ["Our DFT code, r²SCAN single point with density of states (26 atoms, 5×5×5 k-mesh, 9×9×9 k-mesh for the density of states, spin-polarised): 97 s on 16 vCPUs (Intel Xeon)."]}}